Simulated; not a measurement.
{"material": "R-3m Bi(01-12) on P4₂/mnm MnF₂(100)", "family": "metals on semiconductors and insulators", "design": {"substrate": "MnF2", "film": "Bi", "fit": 1}, "method": "One abrupt interface between two stoichiometric slabs in vacuum, at 0 K, with the film strained to the substrate. Indices are on the axes of each space group's standard setting. Each crystal was relaxed beforehand in r²SCAN+rVV10 in VASP. The learned potential PET-MAD ranked its faces and endings, and with D3 chose the arrangement, and but for magnetic metals and some other magnets set the film's thinning and inner displacements and each slab's far face, which DFT holds as they are. r²SCAN+rVV10 in our DFT code (PAW, 480 eV, dipole correction) relaxed up to 6 Å on each side of the interface, and the same atoms of each slab alone, for up to three pairs of endings. The values are those of the pair with the highest work of separation less the cost of its two cuts, which is the potential's less what the bare slabs gain in DFT. Band edges are those of the unstrained bulk crystals in HSE06, plus any spin–orbit shift from r²SCAN in VASP, lined up by the atoms' potentials in each slab's middle, and followed to the interface along any field there.", "check_against_measurements": {"summary": "The barriers were compared with published measurements on 249 pairs, whatever face was measured and with a pair's two barriers related by its measured gap, and were 0.45 eV off for electrons and 0.53 for holes (root mean square), with the largest misses on wide gaps. Their differences between two substrates under one metal beat predicting none, though for electrons only narrowly without the gaps of over 5 eV, but those between two metals on one substrate didn't: they were 0.44 eV off against 0.38, though 70% of those measured at 0.2 eV or more had the right sign. The works were compared with those of 62 pairs, mostly from liquid drops on ceramics or glass and then raised by 28% (the median by which the solid metals' calculated surface energies exceed their liquids' measured surface tensions), and were 0.76 J/m² too high on average, most of all on nitrides, SiC and diamond, and their differences were worse than predicting none (1.04 against 0.54 J/m²). The dipole is unchecked. Where two metals' barriers were calculated to differ by 0.65 eV or more, the measured difference was typically a third of that, so a ranking of metals is the calculation's, and may not hold in real contacts. The 25 electron barriers that were calculated at 0.6 eV or less, with 1.5 eV or more for holes, were 0.5 eV too low on average. About a fifth of the library was added after this comparison: most of its magnets, ordered alloys and semimetals, every crystal of over 24 atoms, and those with Pr, Nd or a noble gas. Eleven electron barriers with those metals, seven of them Cr's, were then 0.77 eV off, or 0.43 without Cr on BN, which was 2.2 eV too low. Three more were stopped unfinished.", "properties": {"electron barrier": {"bar": "missed, with an error in a change of substrate of 0.63 eV, against a bar of 0.40 and 1.31 for predicting no change", "least_change_taken_as_resolved": "0.65 eV"}, "hole barrier": {"bar": "missed, with an error in a change of substrate of 0.80 eV, against a bar of 0.40 and 1.71 for predicting no change", "least_change_taken_as_resolved": "0.8 eV"}}, "failed": {"a barrier's change between two metals on one substrate": "an error of 0.44 eV, against a bar of 0.40 and 0.38 for predicting no change", "work of separation": "an error in a change of 1.04 J/m², against a bar of 0.45 and 0.54 for predicting no change"}}, "known_limit": "Against measurements of liquid metals on crystals with a gap, this method's works of separation did worse than predicting no change. They are those of ideal, clean faces, and can be many times the measured ones, above all on diamond, SiC and nitrides.", "warnings": ["HSE06 can miss a magnet's gap by over 1 eV. It makes those of iron(III)'s and chromium(III)'s oxides too wide, and those of manganese(II)'s compounds too narrow.", "So thin a slab of Bi(01-12) tends to pair its four planes into two bilayers, and then lacks the bulk's interior.", "Nothing tests how far the two crystals would react in time, or whether this interface could be grown. Other faces, endings or oxygen contents can give very different values."], "caution": "Some of these results are doubtful; see the notes after them.", "substrate": {"formula": "MnF2", "space_group": "P4_2/mnm", "lattice_lengths_A": [4.835, 4.835, 3.29], "face": "(100)", "cells_in_the_ending": 1, "outer_planes_before_relaxing": "F, Mn at 0.9 Å, F at 1.9 Å, F at 2.4 Å", "on_the_relaxed_bare_face": "each element's outermost atom lies at a depth of 0.0 Å for F and 0.9 Å for Mn", "space_group_note": "The group is that without the spins. The cell was relaxed in a magnetic order of lower symmetry.", "hse06_gap_eV": 4.82, "r2scan_rvv10_gap_without_spin_orbit_coupling_eV": 2.88, "spin_orbit_coupling_included": false, "bare_ionisation_energy_eV": 7.56, "bare_electron_affinity_eV": 2.75}, "film": {"formula": "Bi", "space_group": "R-3m", "lattice_lengths_A": [4.524, 4.524, 12.052], "face": "(01-12)", "cells_in_the_ending": 1, "outer_planes_before_relaxing": "Bi₂, Bi₂ at 3.4 Å", "note": "The lattice lengths are the unstrained crystal's, and the bare levels the strained film's.", "bare_work_function_eV": 4.06}, "fit": "3 cells of Bi(01-12) on 4 of MnF₂(100), with [01-1-1] along [010], in 63.6 Å² and 120 atoms; the film is strained by +0.9% and −3.0% in the plane and +0.5% along its normal", "values": {"electron_barrier_eV": 1.67, "hole_barrier_eV": 3.15, "work_of_separation_J_per_m2": 0.37, "shortest_distance_across_A": 2.84, "interface_dipole_eV": -0.35}, "standard_errors": {"electron_barrier_eV": 0.18, "hole_barrier_eV": 0.18, "interface_dipole_eV": 0.18}, "definitions": {"electron_barrier_eV": "The substrate's conduction edge less the Fermi level.", "hole_barrier_eV": "The Fermi level less the substrate's valence edge.", "work_of_separation_J_per_m2": "The energy to part the interface into two relaxed slabs, with the film still strained.", "shortest_distance_across_A": "The shortest distance between an atom of the substrate and one of the film.", "interface_dipole_eV": "How far joining raises the film's levels against the substrate's, from where a common vacuum level puts them.", "standard_errors": "Rough allowances for tied endings, a field in a slab, charge in r²SCAN's bands or a semimetal's gap on the k-mesh. They aren't statistical, and leave out the method's own error."}, "search": ["the learned potential PET-MAD, with D3's dispersion, relaxed 32 placings, and has a work of separation of 0.57 J/m² for this one", "MnF₂ ends, before relaxing and in one cell of its face, in F, Mn at 0.9 Å, F at 1.9 Å, F at 2.4 Å", "Bi ends, before relaxing and in one cell of its face, in Bi₂, Bi₂ at 3.4 Å", "the potential has no spin, and was given Zn in place of Mn", "in the search, magnetic MnF₂ kept its bulk's structure throughout"], "other_endings": [], "bonding": "shortest distance across 2.84 Å (Bi–F, the film's atom first); contacts within 1.17 times their covalent radii and 0.7 Å of both atoms' shortest: none", "magnetism": ["bulk MnF₂ is antiferromagnetic, with 4.6 µB on Mn, which came lowest from 7 collinear starts in VASP's r²SCAN before it was relaxed, by 15 meV for each magnetic atom; longer and non-collinear orders weren't tried, and the real crystal's may differ", "in our DFT code's spheres, which differ from VASP's, its magnetic atoms nearest the interface have 4.1 µB on Mn, against 4.1 µB on Mn at the bare face; inside the slab they have 4.2 µB on Mn", "MnF₂'s cells are counted as magnetic ones, and its slab's moments needn't cancel", "with spins started as in the bulk, the joined cell has 0.0 µB, and its parts 0.0"], "moments_of_the_structures_atoms_bohr_magnetons": [-0.07, -4.18, -0.02, 0.02, 4.2, 0.03, -0.03, -4.2, -0.03, 0.03, 4.2, 0.03, -0.03, -4.2, -0.03, 0.03, 4.2, 0.03, -0.03, -4.2, -0.02, 0.02, 4.11, 0.07, -0.07, -4.18, -0.02, 0.02, 4.2, 0.03, -0.03, -4.2, -0.03, 0.03, 4.2, 0.03, -0.03, -4.2, -0.03, 0.03, 4.2, 0.03, -0.03, -4.2, -0.02, 0.02, 4.12, 0.08, -0.07, -4.18, -0.02, 0.02, 4.2, 0.03, -0.03, -4.2, -0.03, 0.03, 4.2, 0.03, -0.03, -4.2, -0.03, 0.03, 4.2, 0.03, -0.03, -4.2, -0.02, 0.02, 4.1, 0.08, -0.07, -4.18, -0.02, 0.02, 4.2, 0.03, -0.03, -4.2, -0.03, 0.03, 4.2, 0.03, -0.03, -4.2, -0.03, 0.03, 4.2, 0.03, -0.03, -4.2, -0.02, 0.02, 4.1, 0.08, -0.0, 0.01, -0.0, 0.0, -0.0, 0.01, -0.01, 0.02, -0.0, 0.01, -0.0, 0.0, -0.0, 0.02, -0.01, 0.01, -0.0, 0.01, -0.0, 0.0, -0.0, 0.02, -0.01, 0.01], "structure": {"cell_A": [[0.0, 4.835, 0.0], [-13.159, 0.0, 0.0], [0.0, 0.0, 44.8]], "symbols": "F Mn F F Mn F F Mn F F Mn F F Mn F F Mn F F Mn F F Mn F F Mn F F Mn F F Mn F F Mn F F Mn F F Mn F F Mn F F Mn F F Mn F F Mn F F Mn F F Mn F F Mn F F Mn F F Mn F F Mn F F Mn F F Mn F F Mn F F Mn F F Mn F F Mn F F Mn F F Mn F Bi Bi Bi Bi Bi Bi Bi Bi Bi Bi Bi Bi Bi Bi Bi Bi Bi Bi Bi Bi Bi Bi Bi Bi", "substrate_atoms": 96, "positions_from_the_learned_potential_A": [[-9.87, 1.47, 6.91], [-8.22, 2.42, 7.86], [-9.87, 3.37, 8.8], [-8.22, 0.95, 9.33], [-9.87, 4.84, 10.27], [-8.22, 3.89, 11.22], [-9.87, 1.47, 11.74], [-8.22, 2.42, 12.69], [-9.87, 3.37, 13.64], [-8.22, 0.95, 14.16], [-9.87, 4.84, 15.11], [-8.22, 3.89, 16.06], [-9.87, 1.47, 16.58], [-8.22, 2.42, 17.53], [-9.87, 3.37, 18.47], [-8.22, 0.95, 19.0], [-9.87, 0.0, 19.94], [-8.22, 3.89, 20.89], [-9.87, 1.47, 21.41], [-8.22, 2.42, 22.36], [-9.87, 3.37, 23.31], [-8.22, 0.95, 23.83], [-9.87, 0.0, 24.78], [-8.22, 3.89, 25.73], [-6.58, 1.47, 6.91], [-4.93, 2.42, 7.86], [-6.58, 3.37, 8.8], [-4.93, 0.95, 9.33], [-6.58, 4.84, 10.27], [-4.93, 3.89, 11.22], [-6.58, 1.47, 11.74], [-4.93, 2.42, 12.69], [-6.58, 3.37, 13.64], [-4.93, 0.95, 14.16], [-6.58, 4.84, 15.11], [-4.93, 3.89, 16.06], [-6.58, 1.47, 16.58], [-4.93, 2.42, 17.53], [-6.58, 3.37, 18.47], [-4.93, 0.95, 19.0], [-6.58, 0.0, 19.94], [-4.93, 3.89, 20.89], [-6.58, 1.47, 21.41], [-4.93, 2.42, 22.36], [-6.58, 3.37, 23.31], [-4.93, 0.95, 23.83], [-6.58, 0.0, 24.78], [-4.93, 3.89, 25.73], [-3.29, 1.47, 6.91], [-1.64, 2.42, 7.86], [-3.29, 3.37, 8.8], [-1.64, 0.95, 9.33], [-3.29, 4.84, 10.27], [-1.64, 3.89, 11.22], [-3.29, 1.47, 11.74], [-1.64, 2.42, 12.69], [-3.29, 3.37, 13.64], [-1.64, 0.95, 14.16], [-3.29, 4.84, 15.11], [-1.64, 3.89, 16.06], [-3.29, 1.47, 16.58], [-1.64, 2.42, 17.53], [-3.29, 3.37, 18.47], [-1.64, 0.95, 19.0], [-3.29, 0.0, 19.94], [-1.64, 3.89, 20.89], [-3.29, 1.47, 21.41], [-1.64, 2.42, 22.36], [-3.29, 3.37, 23.31], [-1.64, 0.95, 23.83], [-3.29, 0.0, 24.78], [-1.64, 3.89, 25.73], [0.0, 1.47, 6.91], [-11.51, 2.42, 7.86], [0.0, 3.37, 8.8], [-11.51, 0.95, 9.33], [0.0, 4.84, 10.27], [-11.51, 3.89, 11.22], [0.0, 1.47, 11.74], [-11.51, 2.42, 12.69], [0.0, 3.37, 13.64], [-11.51, 0.95, 14.16], [0.0, 4.84, 15.11], [-11.51, 3.89, 16.06], [0.0, 1.47, 16.58], [-11.51, 2.42, 17.53], [0.0, 3.37, 18.47], [-11.51, 0.95, 19.0], [0.0, 0.0, 19.94], [-11.51, 3.89, 20.89], [0.0, 1.47, 21.41], [-11.51, 2.42, 22.36], [0.0, 3.37, 23.31], [-11.51, 0.95, 23.83], [0.0, 0.0, 24.78], [-11.51, 3.89, 25.73], [-12.86, 3.93, 37.89], [-1.89, 1.15, 37.76], [-1.89, 1.42, 34.71], [-12.86, 3.52, 34.79], [-4.1, 3.86, 31.38], [-1.91, 1.12, 31.16], [-1.91, 1.53, 28.1], [-12.87, 3.58, 28.31], [-4.09, 3.93, 37.89], [-6.28, 1.15, 37.76], [-6.28, 1.42, 34.71], [-4.09, 3.52, 34.79], [-8.49, 3.86, 31.41], [-6.3, 1.12, 31.13], [-6.3, 1.52, 28.06], [-4.11, 3.58, 28.35], [-8.47, 3.93, 37.89], [-10.67, 1.15, 37.76], [-10.67, 1.42, 34.71], [-8.47, 3.52, 34.79], [-12.87, 3.86, 31.34], [-10.67, 1.12, 31.14], [-10.67, 1.53, 28.08], [-8.48, 3.59, 28.38]], "relaxed_positions_A": [[-9.87, 1.47, 6.91], [-8.22, 2.42, 7.86], [-9.87, 3.37, 8.8], [-8.22, 0.95, 9.33], [-9.87, 4.84, 10.27], [-8.22, 3.89, 11.22], [-9.87, 1.47, 11.74], [-8.22, 2.42, 12.69], [-9.87, 3.37, 13.64], [-8.22, 0.95, 14.16], [-9.87, 4.84, 15.11], [-8.22, 3.89, 16.06], [-9.87, 1.47, 16.58], [-8.22, 2.42, 17.53], [-9.87, 3.37, 18.47], [-8.22, 0.95, 19.0], [-9.87, 0.0, 19.94], [-8.22, 3.87, 20.88], [-9.86, 1.45, 21.46], [-8.22, 2.44, 22.39], [-9.87, 3.45, 23.26], [-8.23, 1.06, 23.97], [-9.89, -0.02, 24.82], [-8.24, 3.96, 25.63], [-6.58, 1.47, 6.91], [-4.93, 2.42, 7.86], [-6.58, 3.37, 8.8], [-4.93, 0.95, 9.33], [-6.58, 4.84, 10.27], [-4.93, 3.89, 11.22], [-6.58, 1.47, 11.74], [-4.93, 2.42, 12.69], [-6.58, 3.37, 13.64], [-4.93, 0.95, 14.16], [-6.58, 4.84, 15.11], [-4.93, 3.89, 16.06], [-6.58, 1.47, 16.58], [-4.93, 2.42, 17.53], [-6.58, 3.37, 18.47], [-4.93, 0.95, 19.0], [-6.58, 0.0, 19.94], [-4.94, 3.87, 20.88], [-6.58, 1.45, 21.46], [-4.94, 2.43, 22.38], [-6.58, 3.46, 23.28], [-4.92, 1.06, 23.96], [-6.57, -0.01, 24.84], [-4.91, 3.94, 25.62], [-3.29, 1.47, 6.91], [-1.64, 2.42, 7.86], [-3.29, 3.37, 8.8], [-1.64, 0.95, 9.33], [-3.29, 4.84, 10.27], [-1.64, 3.89, 11.22], [-3.29, 1.47, 11.74], [-1.64, 2.42, 12.69], [-3.29, 3.37, 13.64], [-1.64, 0.95, 14.16], [-3.29, 4.84, 15.11], [-1.64, 3.89, 16.06], [-3.29, 1.47, 16.58], [-1.64, 2.42, 17.53], [-3.29, 3.37, 18.47], [-1.64, 0.95, 19.0], [-3.29, 0.0, 19.94], [-1.65, 3.87, 20.87], [-3.3, 1.44, 21.45], [-1.65, 2.42, 22.36], [-3.28, 3.44, 23.23], [-1.64, 1.05, 23.93], [-3.27, -0.04, 24.79], [-1.64, 3.91, 25.6], [0.0, 1.47, 6.91], [-11.51, 2.42, 7.86], [0.0, 3.37, 8.8], [-11.51, 0.95, 9.33], [0.0, 4.84, 10.27], [-11.51, 3.89, 11.22], [0.0, 1.47, 11.74], [-11.51, 2.42, 12.69], [0.0, 3.37, 13.64], [-11.51, 0.95, 14.16], [0.0, 4.84, 15.11], [-11.51, 3.89, 16.06], [0.0, 1.47, 16.58], [-11.51, 2.42, 17.53], [0.0, 3.37, 18.47], [-11.51, 0.95, 19.0], [0.0, 0.0, 19.94], [-11.51, 3.87, 20.87], [0.0, 1.44, 21.45], [-11.51, 2.42, 22.37], [-0.0, 3.44, 23.22], [-11.53, 1.05, 23.94], [-0.01, -0.05, 24.77], [-11.54, 3.92, 25.6], [-12.87, 3.78, 37.84], [-1.91, 1.01, 37.71], [-1.9, 1.28, 34.65], [-12.87, 3.38, 34.74], [-4.1, 3.83, 31.44], [-1.91, 1.08, 31.07], [-1.92, 1.48, 27.98], [-12.87, 3.52, 28.39], [-4.1, 3.78, 37.84], [-6.29, 1.01, 37.71], [-6.29, 1.28, 34.65], [-4.1, 3.38, 34.74], [-8.48, 3.84, 31.46], [-6.3, 1.08, 31.07], [-6.3, 1.48, 27.97], [-4.1, 3.53, 28.42], [-8.49, 3.78, 37.84], [-10.68, 1.01, 37.71], [-10.68, 1.28, 34.65], [-8.48, 3.38, 34.74], [-12.87, 3.83, 31.41], [-10.67, 1.08, 31.06], [-10.66, 1.48, 27.97], [-8.48, 3.54, 28.43]], "largest_force_eV_per_A": 0.068}, "notes_on_the_results": {"warnings": ["Bi has few states at its Fermi level, which its faces, strain or doping can therefore move, and it's calculated without spin–orbit coupling. On this k-mesh its slab shows a gap of 0.36 eV, within which that level is unsure, and the standard errors allow half of it."]}, "run_times": ["structure search with the learned potential PET-MAD and D3 (120 atoms): 122 s on 16 vCPUs (Intel Xeon).", "r²SCAN+rVV10 potentials and edges of a bulk crystal in our DFT code (6 atoms): 6 s on 16 vCPUs (AMD EPYC).", "HSE06 band edges of a bulk crystal in our DFT code (6 atoms): 20 s on 16 vCPUs (Intel Xeon).", "r²SCAN+rVV10 relaxation of a slab in our DFT code, 3 runs (24 to 120 atoms): 44 to 1,669 s each on 16 vCPUs (AMD EPYC).", "r²SCAN+rVV10 single point of a slab in our DFT code (120 atoms): 206 s on 60 vCPUs (Intel Xeon).", "r²SCAN+rVV10 single point of a slab in our DFT code, 2 runs (24 to 96 atoms): 23 to 125 s each on 16 vCPUs (AMD EPYC)."]}